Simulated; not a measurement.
{"property": "segregation of a dopant, solute or vacancy to a planar fault", "host": "Ru", "host_structure": "hcp", "fault": "coherent twin boundary on (1 0 -1 2)", "guest": "Li on a site of Ru", "series": ["Guests on sites of Ru at the coherent twin boundary on (1 0 -1 2) in hcp Ru"], "definition": "A segregation energy is that of the cell with the guest at a site, less that with it at the reference, 8.2 Å from the fault's middle. A negative one means that the fault binds the guest. The crystal is mirrored across the boundary.", "method": "r²SCAN, with plane waves and PAW, in a fixed periodic cell of 264 sites, in which the faults lie 17 Å apart and the guest 10.3 Å from its images. The learned potential PET-MAD, which knows no charge, relaxed 15 starts, with the guest or its neighbours pushed off each site. r²SCAN relaxed every atom, from each ideal site, keeping each start's symmetry. The plane waves faded out smoothly about a cutoff of 450 eV, with Gaussian smearing of 0.2 eV, and energies are taken to zero width. It was relaxed on 3×3×1 k-points, and its energy is on 6×6×2. The DFT code's search for lower electronic states ran on each final structure, on the coarser mesh, and included magnetic ones. PBEsol and RPBE repeated the main sites as single points on r²SCAN's structures, at 360 and 360 eV. The structures were scaled by 0.996 for PBEsol and 1.011 for RPBE, which brings the pure host to that functional's own volume. There is no spin–orbit coupling, and no vibration or temperature. Neighbours are listed out to 3.22 Å, or to 1.22 times the nearest one's distance if that is more.", "known_errors": "These segregation energies haven't been checked against measurements. Wider or longer cells, or denser k-meshes, moved the energies of ten substitutional solutes in nonmagnetic elemental metals by 0.005 eV (5%) on average, and at most by 0.02. Larger cells weren't tried in compounds. A search with three times the starts and no symmetry changed one of 13 cases drawn at random, none of them an interstitial, by over 0.01 eV. That was Ni in TiN, by 0.06, which can leave its site in several directions. A metal's expansion is an estimate, corrected by the finer mesh's stress and a guessed stiffness, and can differ by 0.05 Å from its relaxed structure's.", "doubts": ["Some of these results are doubtful; see the notes after them."], "segregation_energy_on_the_tighter_site_in_the_fault's_middle_plane_eV": {"r2SCAN": -0.569, "PBEsol": -0.619, "RPBE": -0.504}, "agreement": "The methods agree on the sign. They span 0.115, or 20% of their mean size.", "sites": [{"height_ang": 0.0, "segregation_energy_eV": {"r2SCAN": -0.569, "PBEsol": -0.619, "RPBE": -0.504}, "r2SCAN": {"without_the_guest": {"neighbours_ang": "4 Ru at 2.530, 1 Ru at 2.589, 4 Ru at 2.641, 2 Ru at 2.704", "bader_charge_e": -0.01}, "neighbours_ang": "4 Ru at 2.511, 4 Ru at 2.571, 1 Ru at 2.677, 2 Ru at 2.748", "move_off_the_site_ang": 0.09, "bader_charge_e": 0.82, "segregation_on_the_coarser_mesh_eV": -0.581}}, {"height_ang": 0.0, "segregation_energy_eV": {"r2SCAN": -0.229, "PBEsol": -0.222, "RPBE": -0.226}, "r2SCAN": {"without_the_guest": {"neighbours_ang": "1 Ru at 2.589, 4 Ru at 2.669, 2 Ru at 2.704, 4 Ru at 2.928, 2 Ru at 2.934", "bader_charge_e": 0.01}, "neighbours_ang": "1 Ru at 2.574, 2 Ru at 2.701, 4 Ru at 2.721, 4 Ru at 2.943, 2 Ru at 2.966", "move_off_the_site_ang": 0.01, "bader_charge_e": 0.84, "segregation_on_the_coarser_mesh_eV": -0.237}}, {"height_ang": -1.31, "segregation_energy_eV": {"r2SCAN": -0.281}, "r2SCAN": {"without_the_guest": {"neighbours_ang": "1 Ru at 2.619, 2 Ru at 2.641, 2 Ru at 2.647, 2 Ru at 2.669, 2 Ru at 2.704, 2 Ru at 2.715, 1 Ru at 2.802", "bader_charge_e": -0.01}, "neighbours_ang": "2 Ru at 2.605, 2 Ru at 2.633, 1 Ru at 2.670, 2 Ru at 2.724, 4 Ru at 2.730, 1 Ru at 2.878", "move_off_the_site_ang": 0.05, "bader_charge_e": 0.83, "segregation_on_the_coarser_mesh_eV": -0.296}}, {"height_ang": -7.66, "segregation_energy_eV": {"r2SCAN": 0.041}, "r2SCAN": {"without_the_guest": {"neighbours_ang": "3 Ru at 2.635, 2 Ru at 2.644, 1 Ru at 2.652, 4 Ru at 2.704, 2 Ru at 2.709", "bader_charge_e": 0.0}, "neighbours_ang": "3 Ru at 2.647, 3 Ru at 2.659, 6 Ru at 2.712", "move_off_the_site_ang": 0.0, "bader_charge_e": 0.83, "segregation_on_the_coarser_mesh_eV": 0.037}}, {"height_ang": -8.18, "role": "the reference", "stands_at_eV": 0.0, "r2SCAN": {"without_the_guest": {"neighbours_ang": "4 Ru at 2.637, 2 Ru at 2.654, 2 Ru at 2.697, 2 Ru at 2.704, 2 Ru at 2.709", "bader_charge_e": 0.0}, "neighbours_ang": "1 Ru at 2.647, 3 Ru at 2.654, 2 Ru at 2.664, 2 Ru at 2.704, 4 Ru at 2.715", "move_off_the_site_ang": 0.0, "bader_charge_e": 0.83}}], "relaxation_volume_at_the_reference_from_the_cell's_pressure_r2SCAN_ang3": -1.2, "clean_fault_r2SCAN": {"energy_mJ_per_m2": 981, "expansion_along_the_normal_ang": 0.09, "volume_for_each_site_ang3": 13.57}, "perfect_crystal_r2SCAN": {"space_group": "P6_3/mmc (194)", "unstrained_cell_to_which_the_indices_refer": {"a_ang": 2.704, "b_ang": 2.704, "c_ang": 4.263, "alpha": 90.0, "beta": 90.0, "gamma": 120.0}, "bulk_modulus_at_fixed_shape_and_sites_GPa": 338}, "structures_r2SCAN": {"about": "The atoms are those nearest the guest, in Å from it, with z along the fault's normal.", "cell_ang": [[8.113, -6.333, 0.0], [8.113, 6.333, 0.0], [0.0, 0.0, 34.85]], "at_a_height_of_0.0_ang": ["Li 0.000 0.000 0.000", "Ru -1.324 -0.963 -1.904", "Ru -1.324 -0.963 1.904", "Ru 1.324 -0.963 -1.904", "Ru 1.324 -0.963 1.904", "Ru -1.351 1.749 -1.314", "Ru -1.351 1.749 1.314", "Ru 1.351 1.749 -1.314", "Ru 1.351 1.749 1.314", "Ru 0.000 -2.677 0.000", "Ru 2.747 -0.089 0.000", "Ru -2.747 -0.089 0.000", "Ru 0.000 0.776 -3.405", "Ru 0.000 0.776 3.405", "Ru 0.000 3.633 0.000", "Ru 2.679 -2.671 0.000", "Ru -2.679 -2.671 0.000", "Ru 0.000 -2.954 -2.876", "Ru 0.000 -2.954 2.876", "Ru -2.701 0.780 -3.431", "Ru -2.701 0.780 3.431", "Ru 2.701 0.780 -3.431", "Ru 2.701 0.780 3.431", "Ru 0.000 3.361 -2.909", "Ru 0.000 3.361 2.909", "Ru -2.709 3.644 0.000", "Ru 2.709 3.644 0.000", "Ru 4.065 -0.981 -1.954", "Ru 4.065 -0.981 1.954", "Ru -4.065 -0.981 -1.954"], "at_the_reference": ["Li 0.000 0.000 0.000", "Ru 0.000 -0.300 -2.630", "Ru 0.000 2.597 0.542", "Ru -1.342 0.877 2.115", "Ru 1.342 0.877 2.115", "Ru 1.345 -2.027 -1.085", "Ru -1.345 -2.027 -1.085", "Ru 1.354 -1.744 1.561", "Ru -1.354 -1.744 1.561", "Ru 2.714 0.003 0.002", "Ru -2.714 0.003 0.002", "Ru -1.356 1.735 -1.588", "Ru 1.356 1.735 -1.588", "Ru 0.000 -0.867 3.633", "Ru 2.697 -0.276 -2.611", "Ru -2.694 2.577 0.515", "Ru 2.694 2.577 0.515", "Ru -2.697 -0.276 -2.611", "Ru 0.000 -3.735 0.521", "Ru 0.000 2.864 3.143", "Ru 0.000 -2.862 -3.151", "Ru 2.705 -0.865 3.647", "Ru -2.705 -0.865 3.647", "Ru 2.707 -3.745 0.519", "Ru -1.351 4.320 -1.064", "Ru 1.351 4.320 -1.064", "Ru -2.707 -3.745 0.519", "Ru -4.061 0.858 2.102", "Ru 4.061 0.858 2.102", "Ru 4.056 -2.020 -1.065"]}, "notes_on_the_results": {"doubts": ["The two farthest sites differ by 0.041 eV, or 7% of the largest energy near the fault, so the reference is that uncertain."]}, "run_times": ["r²SCAN relaxation of the perfect crystal, in the DFT code (2 atoms): 19 s on 8 vCPUs (AMD EPYC).", "a search of a boundary's structures on the learned potential PET-MAD (44 atoms): 78 s on 16 vCPUs (AMD EPYC).", "r²SCAN relaxation of a fault, with single points of it and of the perfect crystal, in the DFT code (44 atoms): 1,285 s on 16 vCPUs (AMD EPYC).", "a search of a guest's sites and forms on the learned potential PET-MAD (264 atoms): 71 s on 16 vCPUs (Intel Xeon).", "r²SCAN runs of the wide cell without a guest, in the DFT code, 2 runs (264 atoms): 501 to 813 s each on 16 vCPUs (AMD EPYC, Intel Xeon).", "r²SCAN relaxation and single point of a guest at one site, in the DFT code, 5 runs (264 atoms): 161 to 195 s each on one H200.", "PBEsol search for the perfect crystal's volume, in the DFT code (2 atoms): 7 s on 8 vCPUs (AMD EPYC).", "PBEsol single points on r²SCAN's structures, in the DFT code, 3 runs (264 atoms): 1,418 to 2,210 s each on 32 vCPUs (AMD EPYC).", "RPBE search for the perfect crystal's volume, in the DFT code (2 atoms): 9 s on 8 vCPUs (AMD EPYC).", "RPBE single points on r²SCAN's structures, in the DFT code, 3 runs (264 atoms): 2,139 to 2,270 s each on 32 vCPUs (AMD EPYC)."]}